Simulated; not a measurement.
{"material": "P6/mmm YGa₂(10-11) on Pnna BiNbO₄(010)", "family": "metals on semiconductors and insulators", "design": {"substrate": "BiNbO4", "film": "YGa2", "fit": 1}, "method": "One abrupt interface between two stoichiometric slabs in vacuum, at 0 K, with the film strained to the substrate. Indices are on the axes of each space group's standard setting. Each crystal was relaxed beforehand in r²SCAN+rVV10 in VASP. The learned potential PET-MAD ranked its faces and endings, and with D3 chose the arrangement, and but for magnetic metals and some other magnets set the film's thinning and inner displacements and each slab's far face, which DFT holds as they are. r²SCAN+rVV10 in our DFT code (PAW, 480 eV, dipole correction) relaxed up to 6 Å on each side of the interface, and the same atoms of each slab alone, for up to three pairs of endings. The values are those of the pair with the highest work of separation less the cost of its two cuts, which is the potential's less what the bare slabs gain in DFT. Band edges are those of the unstrained bulk crystals in HSE06, plus any spin–orbit shift from r²SCAN in VASP, lined up by the atoms' potentials in each slab's middle, and followed to the interface along any field there.", "check_against_measurements": {"summary": "The barriers were compared with published measurements on 249 pairs, whatever face was measured and with a pair's two barriers related by its measured gap, and were 0.45 eV off for electrons and 0.53 for holes (root mean square), with the largest misses on wide gaps. Their differences between two substrates under one metal beat predicting none, though for electrons only narrowly without the gaps of over 5 eV, but those between two metals on one substrate didn't: they were 0.44 eV off against 0.38, though 70% of those measured at 0.2 eV or more had the right sign. The works were compared with those of 62 pairs, mostly from liquid drops on ceramics or glass and then raised by 28% (the median by which the solid metals' calculated surface energies exceed their liquids' measured surface tensions), and were 0.76 J/m² too high on average, most of all on nitrides, SiC and diamond, and their differences were worse than predicting none (1.04 against 0.54 J/m²). The dipole is unchecked. Where two metals' barriers were calculated to differ by 0.65 eV or more, the measured difference was typically a third of that, so a ranking of metals is the calculation's, and may not hold in real contacts. The 25 electron barriers that were calculated at 0.6 eV or less, with 1.5 eV or more for holes, were 0.5 eV too low on average. About a fifth of the library was added after this comparison: most of its magnets, ordered alloys and semimetals, every crystal of over 24 atoms, and those with Pr, Nd or a noble gas. Eleven electron barriers with those metals, seven of them Cr's, were then 0.77 eV off, or 0.43 without Cr on BN, which was 2.2 eV too low. Three more were stopped unfinished.", "properties": {"electron barrier": {"bar": "missed, with an error in a change of substrate of 0.63 eV, against a bar of 0.40 and 1.31 for predicting no change", "least_change_taken_as_resolved": "0.65 eV"}, "hole barrier": {"bar": "missed, with an error in a change of substrate of 0.80 eV, against a bar of 0.40 and 1.71 for predicting no change", "least_change_taken_as_resolved": "0.8 eV"}}, "failed": {"a barrier's change between two metals on one substrate": "an error of 0.44 eV, against a bar of 0.40 and 0.38 for predicting no change", "work of separation": "an error in a change of 1.04 J/m², against a bar of 0.45 and 0.54 for predicting no change"}}, "warnings": ["Nothing tests how far the two crystals would react in time, or whether this interface could be grown. Other faces, endings or oxygen contents can give very different values."], "caution": "Some of these results are doubtful; see the notes after them.", "substrate": {"formula": "BiNbO4", "space_group": "Pnna", "lattice_lengths_A": [5.681, 11.672, 4.98], "face": "(010)", "cells_in_the_ending": 1, "outer_planes_before_relaxing": "Bi, O₂ at 1.2 Å, O₂ at 2.2 Å, Nb₂ at 2.9 Å (the cut goes through a plane of Bi₂, and leaves it partly filled, with Bi)", "on_the_relaxed_bare_face": "each element's outermost atom lies at a depth of 0.0 Å for Bi, 0.5 Å for O and 2.1 Å for Nb", "hse06_gap_eV": 4.14, "r2scan_rvv10_gap_without_spin_orbit_coupling_eV": 3.42, "spin_orbit_coupling_included": true, "bare_ionisation_energy_eV": 5.99, "bare_electron_affinity_eV": 1.84}, "film": {"formula": "YGa2", "space_group": "P6/mmm", "lattice_lengths_A": [4.164, 4.164, 4.111], "face": "(10-11)", "cells_in_the_ending": 1, "outer_planes_before_relaxing": "Ga, Y at 0.5 Å, Ga at 0.9 Å, Ga at 2.7 Å", "on_the_relaxed_bare_face": "each element's outermost atom lies at a depth of 0.0 Å for Ga and 0.5 Å for Y", "note": "The lattice lengths are the unstrained crystal's, and the bare levels the strained film's.", "bare_work_function_eV": 4.16}, "fit": "4 cells of YGa₂(10-11) on 3 of BiNbO₄(010), with [11-2-3] along [100], in 84.9 Å² and 204 atoms; the film is strained by −2.9% and −4.1% in the plane and +2.9% along its normal", "values": {"electron_barrier_eV": 1.2, "hole_barrier_eV": 2.94, "work_of_separation_J_per_m2": 2.39, "shortest_distance_across_A": 2.14, "interface_dipole_eV": 1.12}, "standard_errors": {}, "definitions": {"electron_barrier_eV": "The substrate's conduction edge less the Fermi level.", "hole_barrier_eV": "The Fermi level less the substrate's valence edge.", "work_of_separation_J_per_m2": "The energy to part the interface into two relaxed slabs, with the film still strained.", "shortest_distance_across_A": "The shortest distance between an atom of the substrate and one of the film.", "interface_dipole_eV": "How far joining raises the film's levels against the substrate's, from where a common vacuum level puts them."}, "search": ["the learned potential PET-MAD, with D3's dispersion, relaxed 32 placings, and has a work of separation of 1.01 J/m² for this one", "BiNbO₄ ends, before relaxing and in one cell of its face, in Bi, O₂ at 1.2 Å, O₂ at 2.2 Å, Nb₂ at 2.9 Å (the cut goes through a plane of Bi₂, and leaves it partly filled, with Bi)", "YGa₂ ends, before relaxing and in one cell of its face, in Ga, Y at 0.5 Å, Ga at 0.9 Å, Ga at 2.7 Å"], "other_endings": [], "bonding": "shortest distance across 2.14 Å (Y–O, the film's atom first); contacts within 1.17 times their covalent radii and 0.7 Å of both atoms' shortest: Y–O 16.5 per nm² at 2.14–2.59 Å, Ga–Bi 9.4 per nm² at 2.71–3.10 Å, Y–Bi 1.2 per nm² at 3.02 Å", "structure": {"cell_A": [[0.0, 5.681, 0.0], [-14.939, 0.0, 0.0], [0.0, 0.0, 50.4]], "symbols": "Bi O O O O Nb Nb O O O O Bi Bi O O O O Nb Nb O O O O Bi Bi O O O O Nb Nb O O O O Bi Bi O O O O Nb Nb O O O O Bi Bi O O O O Nb Nb O O O O Bi Bi O O O O Nb Nb O O O O Bi Bi O O O O Nb Nb O O O O Bi Bi O O O O Nb Nb O O O O Bi Bi O O O O Nb Nb O O O O Bi Bi O O O O Nb Nb O O O O Bi Bi O O O O Nb Nb O O O O Bi Bi O O O O Nb Nb O O O O Bi Ga Y Ga Ga Y Ga Ga Y Ga Ga Y Ga Ga Y Ga Ga Y Ga Ga Y Ga Ga Y Ga Ga Y Ga Ga Y Ga Ga Y Ga Ga Y Ga Ga Y Ga Ga Y Ga Ga Y Ga Ga Y Ga Ga Y Ga Ga Y Ga Ga Y Ga Ga Y Ga", "substrate_atoms": 144, "positions_from_the_learned_potential_A": [[-6.38, 4.16, 7.04], [-9.67, 5.04, 7.76], [-5.59, 2.34, 7.61], [-7.5, 0.7, 8.81], [-7.37, 3.71, 8.83], [-6.25, 1.89, 9.38], [-8.84, 4.85, 9.5], [-9.97, 0.7, 10.16], [-4.91, 3.49, 10.14], [-7.92, 5.19, 11.25], [-7.07, 2.36, 11.15], [-6.35, 4.26, 12.34], [-8.59, 1.42, 12.34], [-7.05, 0.47, 13.5], [-7.89, 3.31, 13.5], [-5.0, 4.88, 14.59], [-9.93, 2.04, 14.59], [-8.71, 3.7, 15.26], [-6.22, 0.86, 15.26], [-7.44, 4.88, 15.93], [-7.49, 2.04, 15.93], [-5.4, 0.47, 17.03], [-9.54, 3.31, 17.03], [-6.1, 4.26, 18.18], [-8.84, 1.42, 18.18], [-9.54, 5.21, 19.34], [-5.4, 2.37, 19.34], [-7.49, 0.8, 20.43], [-7.44, 3.64, 20.43], [-6.22, 1.98, 21.1], [-8.71, 4.82, 21.1], [-9.93, 0.8, 21.77], [-5.0, 3.64, 21.77], [-7.89, 5.21, 22.86], [-7.05, 2.37, 22.86], [-6.35, 4.26, 24.02], [-8.59, 1.42, 24.02], [-6.97, 0.57, 25.14], [-8.01, 3.43, 25.11], [-5.29, 4.66, 26.35], [-9.67, 1.74, 26.42], [-8.68, 3.65, 26.92], [-6.14, 0.74, 26.9], [-7.76, 5.1, 27.55], [-7.25, 2.23, 27.39], [-5.7, 0.46, 28.99], [-9.47, 3.17, 28.77], [-8.55, 1.26, 29.19], [-1.4, 4.16, 7.04], [-4.69, 5.04, 7.76], [-0.61, 2.34, 7.61], [-2.52, 0.7, 8.81], [-2.39, 3.71, 8.83], [-1.27, 1.89, 9.38], [-3.86, 4.85, 9.5], [-5.0, 0.7, 10.16], [-14.87, 3.49, 10.14], [-2.94, 5.19, 11.25], [-2.09, 2.36, 11.15], [-1.37, 4.26, 12.34], [-3.61, 1.42, 12.34], [-2.07, 0.47, 13.5], [-2.91, 3.31, 13.5], [-0.02, 4.88, 14.59], [-4.96, 2.04, 14.59], [-3.73, 3.7, 15.26], [-1.24, 0.86, 15.26], [-2.47, 4.88, 15.93], [-2.51, 2.04, 15.93], [-0.42, 0.47, 17.03], [-4.56, 3.31, 17.03], [-1.12, 4.26, 18.18], [-3.86, 1.42, 18.18], [-4.56, 5.21, 19.34], [-0.42, 2.37, 19.34], [-2.51, 0.8, 20.43], [-2.47, 3.64, 20.43], [-1.24, 1.98, 21.1], [-3.73, 4.82, 21.1], [-4.96, 0.8, 21.77], [-0.02, 3.64, 21.77], [-2.91, 5.21, 22.86], [-2.07, 2.37, 22.86], [-1.37, 4.26, 24.02], [-3.61, 1.42, 24.02], [-1.95, 0.53, 25.13], [-3.01, 3.39, 25.14], [-0.25, 4.54, 26.49], [-4.7, 1.75, 26.41], [-3.75, 3.71, 26.99], [-1.25, 0.77, 27.0], [-2.83, 5.2, 27.56], [-2.28, 2.25, 27.5], [-0.55, 0.35, 28.73], [-4.5, 3.22, 28.65], [-3.75, 1.37, 29.33], [-11.36, 4.16, 7.04], [-14.65, 5.04, 7.76], [-10.57, 2.34, 7.61], [-12.48, 0.7, 8.81], [-12.35, 3.71, 8.83], [-11.23, 1.89, 9.38], [-13.82, 4.85, 9.5], [-0.02, 0.7, 10.16], [-9.89, 3.49, 10.14], [-12.9, 5.19, 11.25], [-12.05, 2.36, 11.15], [-11.33, 4.26, 12.34], [-13.57, 1.42, 12.34], [-12.03, 0.47, 13.5], [-12.87, 3.31, 13.5], [-9.98, 4.88, 14.59], [-14.91, 2.04, 14.59], [-13.69, 3.7, 15.26], [-11.2, 0.86, 15.26], [-12.42, 4.88, 15.93], [-12.47, 2.04, 15.93], [-10.38, 0.47, 17.03], [-14.52, 3.31, 17.03], [-11.08, 4.26, 18.18], [-13.82, 1.42, 18.18], [-14.52, 5.21, 19.34], [-10.38, 2.37, 19.34], [-12.47, 0.8, 20.43], [-12.42, 3.64, 20.43], [-11.2, 1.98, 21.1], [-13.69, 4.82, 21.1], [-14.91, 0.8, 21.77], [-9.98, 3.64, 21.77], [-12.87, 5.21, 22.86], [-12.03, 2.37, 22.86], [-11.33, 4.26, 24.02], [-13.57, 1.42, 24.02], [-11.93, 0.53, 25.13], [-12.9, 3.37, 25.25], [-10.23, 4.56, 26.33], [-14.65, 1.76, 26.47], [-13.76, 3.52, 27.05], [-11.1, 0.65, 26.88], [-12.66, 4.99, 27.6], [-12.23, 1.98, 27.57], [-10.42, 0.2, 28.81], [-14.06, 3.1, 29.09], [-13.47, 0.82, 29.15], [-14.71, 5.48, 43.36], [-13.56, 2.4, 42.9], [-12.48, 5.23, 42.5], [-0.69, 2.21, 40.73], [-14.57, 5.07, 40.12], [-13.53, 2.31, 39.61], [-12.93, 0.7, 37.96], [-0.69, 2.2, 37.39], [-14.59, 5.12, 36.82], [-13.91, 3.54, 35.18], [-12.93, 0.83, 34.7], [-0.59, 2.16, 34.11], [-0.02, 0.53, 32.3], [-2.61, 1.95, 32.13], [-12.57, 5.61, 31.93], [-10.98, 1.22, 43.36], [-9.83, 3.82, 42.9], [-8.75, 0.97, 42.5], [-11.9, 3.63, 40.73], [-10.83, 0.81, 40.12], [-9.8, 3.73, 39.61], [-9.2, 2.12, 37.96], [-11.89, 3.62, 37.39], [-10.85, 0.86, 36.82], [-10.23, 4.92, 35.17], [-9.25, 2.25, 34.67], [-11.88, 3.72, 33.84], [-11.32, 1.99, 32.14], [-14.03, 3.28, 31.26], [-9.02, 1.14, 32.02], [-7.24, 2.64, 43.36], [-6.09, 5.24, 42.9], [-5.01, 2.39, 42.5], [-8.16, 5.05, 40.73], [-7.1, 2.23, 40.12], [-6.06, 5.15, 39.61], [-5.46, 3.54, 37.96], [-8.16, 5.04, 37.39], [-7.12, 2.28, 36.82], [-6.58, 0.6, 35.2], [-5.53, 3.61, 34.64], [-8.2, 5.05, 33.79], [-7.68, 3.27, 32.01], [-10.28, 4.33, 30.37], [-5.28, 2.84, 31.64], [-3.51, 4.06, 43.36], [-2.36, 0.98, 42.9], [-1.28, 3.81, 42.5], [-4.43, 0.79, 40.73], [-3.36, 3.65, 40.12], [-2.33, 0.89, 39.61], [-1.73, 4.96, 37.96], [-4.42, 0.78, 37.39], [-3.38, 3.7, 36.82], [-2.79, 2.03, 35.18], [-1.75, 4.97, 34.66], [-4.56, 0.81, 33.96], [-3.81, 4.74, 32.36], [-6.3, 0.11, 31.14], [-1.62, 4.6, 31.38]], "relaxed_positions_A": [[-6.38, 4.16, 7.04], [-9.67, 5.04, 7.76], [-5.59, 2.34, 7.61], [-7.5, 0.7, 8.81], [-7.37, 3.71, 8.83], [-6.25, 1.89, 9.38], [-8.84, 4.85, 9.5], [-9.97, 0.7, 10.16], [-4.91, 3.49, 10.14], [-7.92, 5.19, 11.25], [-7.07, 2.36, 11.15], [-6.35, 4.26, 12.34], [-8.59, 1.42, 12.34], [-7.05, 0.47, 13.5], [-7.89, 3.31, 13.5], [-5.0, 4.88, 14.59], [-9.93, 2.04, 14.59], [-8.71, 3.7, 15.26], [-6.22, 0.86, 15.26], [-7.44, 4.88, 15.93], [-7.49, 2.04, 15.93], [-5.4, 0.47, 17.03], [-9.54, 3.31, 17.03], [-6.1, 4.26, 18.18], [-8.84, 1.42, 18.18], [-9.54, 5.21, 19.34], [-5.4, 2.37, 19.34], [-7.49, 0.8, 20.43], [-7.44, 3.64, 20.43], [-6.22, 1.98, 21.1], [-8.71, 4.82, 21.1], [-9.93, 0.8, 21.77], [-5.0, 3.64, 21.77], [-7.89, 5.21, 22.86], [-7.05, 2.37, 22.86], [-6.35, 4.26, 24.02], [-8.59, 1.42, 24.02], [-7.07, 0.48, 25.23], [-7.86, 3.3, 25.14], [-4.93, 4.96, 26.44], [-9.67, 1.84, 26.27], [-8.89, 3.53, 26.9], [-6.33, 0.74, 27.01], [-7.51, 4.85, 27.48], [-7.26, 2.18, 27.76], [-5.76, 0.19, 28.93], [-9.49, 3.43, 28.68], [-9.58, 1.63, 31.15], [-1.4, 4.16, 7.04], [-4.69, 5.04, 7.76], [-0.61, 2.34, 7.61], [-2.52, 0.7, 8.81], [-2.39, 3.71, 8.83], [-1.27, 1.89, 9.38], [-3.86, 4.85, 9.5], [-5.0, 0.7, 10.16], [-14.87, 3.49, 10.14], [-2.94, 5.19, 11.25], [-2.09, 2.36, 11.15], [-1.37, 4.26, 12.34], [-3.61, 1.42, 12.34], [-2.07, 0.47, 13.5], [-2.91, 3.31, 13.5], [-0.02, 4.88, 14.59], [-4.96, 2.04, 14.59], [-3.73, 3.7, 15.26], [-1.24, 0.86, 15.26], [-2.47, 4.88, 15.93], [-2.51, 2.04, 15.93], [-0.42, 0.47, 17.03], [-4.56, 3.31, 17.03], [-1.12, 4.26, 18.18], [-3.86, 1.42, 18.18], [-4.56, 5.21, 19.34], [-0.42, 2.37, 19.34], [-2.51, 0.8, 20.43], [-2.47, 3.64, 20.43], [-1.24, 1.98, 21.1], [-3.73, 4.82, 21.1], [-4.96, 0.8, 21.77], [-0.02, 3.64, 21.77], [-2.91, 5.21, 22.86], [-2.07, 2.37, 22.86], [-1.37, 4.26, 24.02], [-3.61, 1.42, 24.02], [-2.08, 0.48, 25.2], [-2.98, 3.34, 25.14], [0.06, 5.07, 26.27], [-5.0, 2.0, 26.26], [-3.9, 3.46, 26.96], [-1.34, 0.5, 27.12], [-2.3, 4.56, 27.69], [-2.6, 1.93, 27.52], [-0.68, 0.82, 28.83], [-4.7, 3.24, 28.69], [-3.97, 0.83, 29.88], [-11.36, 4.16, 7.04], [-14.65, 5.04, 7.76], [-10.57, 2.34, 7.61], [-12.48, 0.7, 8.81], [-12.35, 3.71, 8.83], [-11.23, 1.89, 9.38], [-13.82, 4.85, 9.5], [-0.02, 0.7, 10.16], [-9.89, 3.49, 10.14], [-12.9, 5.19, 11.25], [-12.05, 2.36, 11.15], [-11.33, 4.26, 12.34], [-13.57, 1.42, 12.34], [-12.03, 0.47, 13.5], [-12.87, 3.31, 13.5], [-9.98, 4.88, 14.59], [-14.91, 2.04, 14.59], [-13.69, 3.7, 15.26], [-11.2, 0.86, 15.26], [-12.42, 4.88, 15.93], [-12.47, 2.04, 15.93], [-10.38, 0.47, 17.03], [-14.52, 3.31, 17.03], [-11.08, 4.26, 18.18], [-13.82, 1.42, 18.18], [-14.52, 5.21, 19.34], [-10.38, 2.37, 19.34], [-12.47, 0.8, 20.43], [-12.42, 3.64, 20.43], [-11.2, 1.98, 21.1], [-13.69, 4.82, 21.1], [-14.91, 0.8, 21.77], [-9.98, 3.64, 21.77], [-12.87, 5.21, 22.86], [-12.03, 2.37, 22.86], [-11.33, 4.26, 24.02], [-13.57, 1.42, 24.02], [-11.95, 0.58, 25.11], [-12.94, 3.34, 25.1], [-10.07, 4.78, 26.24], [-15.04, 2.26, 26.64], [-13.75, 3.62, 26.86], [-11.18, 0.83, 27.04], [-12.46, 5.06, 27.38], [-12.1, 2.42, 27.53], [-10.61, 0.33, 28.74], [-14.01, 3.64, 28.82], [-13.49, 0.97, 31.35], [-14.89, 4.72, 43.8], [-13.74, 1.64, 43.34], [-12.66, 4.47, 42.94], [-0.87, 1.46, 41.17], [-14.75, 4.31, 40.56], [-13.71, 1.56, 40.04], [-13.11, -0.06, 38.39], [-0.87, 1.44, 37.82], [-14.77, 4.36, 37.26], [-14.06, 2.6, 35.78], [-13.21, -0.15, 34.97], [-0.78, 1.22, 34.69], [-0.41, -0.57, 32.59], [-2.6, 1.44, 32.5], [-14.38, 2.91, 33.18], [-11.16, 0.46, 43.8], [-10.0, 3.06, 43.34], [-8.93, 0.21, 42.94], [-12.07, 2.88, 41.17], [-11.01, 0.05, 40.56], [-9.98, 2.98, 40.04], [-9.38, 1.36, 38.39], [-12.07, 2.86, 37.82], [-11.03, 0.1, 37.26], [-10.51, 4.41, 35.21], [-9.29, 1.53, 34.91], [-12.01, 2.64, 34.47], [-11.24, 0.57, 33.02], [-16.04, 2.98, 28.93], [-7.59, 0.03, 32.25], [-7.42, 1.88, 43.8], [-6.27, 4.48, 43.34], [-5.19, 1.63, 42.94], [-8.34, 4.3, 41.17], [-7.28, 1.47, 40.56], [-6.24, 4.4, 40.04], [-5.64, 2.78, 38.39], [-8.34, 4.29, 37.82], [-7.3, 1.52, 37.26], [-6.67, -0.12, 35.67], [-5.68, 2.82, 35.13], [-8.24, 4.28, 34.43], [-7.5, 3.07, 32.37], [-11.56, 4.06, 29.09], [-5.49, 1.5, 32.28], [-3.69, 3.3, 43.8], [-2.54, 0.22, 43.34], [-1.46, 3.05, 42.94], [-4.61, 0.04, 41.17], [-3.54, 2.89, 40.56], [-2.51, 0.14, 40.04], [-1.91, 4.2, 38.39], [-4.6, 0.02, 37.82], [-3.56, 2.94, 37.26], [-2.98, 1.32, 35.59], [-1.93, 4.18, 35.01], [-4.66, 0.04, 34.36], [-4.18, 3.83, 32.89], [-6.69, -1.84, 29.23], [-2.41, 4.23, 31.3]], "largest_force_eV_per_A": 0.078}, "notes_on_the_results": {"known_limit": "Against measurements of liquid metals on crystals with a gap, this method's works of separation did worse than predicting no change. They are those of ideal, clean faces, and can be many times the measured ones, above all on diamond, SiC and nitrides. BiNbO₄'s gap here, which adds spin–orbit shifts from r²SCAN in VASP to HSE06's edges at a set of k-points, is probably wider than HSE06's own. ", "warnings": ["BiNbO₄'s bare levels, and so the dipole, are those of its partly filled plane, and may be far from a real surface's. So may the line-up, where the crystals hardly bond.", "The joined cell has rearranged, moving an atom of Bi in BiNbO₄ by 1.6 Å and an atom of Y in YGa₂ by 3.8 Å, and another search could end elsewhere.", "The crystals have begun to react or mix, and the values include that. These atoms have lost at least half of their shortest bonds to their own crystal, and are bonded to the other: 2 Bi of BiNbO₄ (from O to Ga), 2 O of BiNbO₄ (from Bi to Y) and 3 Y of YGa₂ (from Ga to O)."]}, "run_times": ["structure search with the learned potential PET-MAD and D3 (204 atoms): 616 s on 16 vCPUs (Intel Xeon).", "r²SCAN+rVV10 potentials and edges of a bulk crystal in our DFT code (24 atoms): 6 s on 16 vCPUs (AMD EPYC).", "HSE06 band edges of a bulk crystal in our DFT code (24 atoms): 8 s on 60 vCPUs (AMD EPYC).", "r²SCAN+rVV10 relaxation of a slab in our DFT code, 5 runs (60 to 204 atoms): 111 to 3,968 s each on 16 vCPUs (AMD EPYC, Intel Xeon).", "r²SCAN+rVV10 single point of a slab in our DFT code (204 atoms): 216 s on 60 vCPUs (AMD EPYC).", "r²SCAN+rVV10 single point of a slab in our DFT code, 2 runs (60 to 144 atoms): 48 to 149 s each on 16 vCPUs (AMD EPYC)."]}